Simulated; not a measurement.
{"formula": "Ca2Pd2Sn", "space_group": "Fdd2", "property": "Bader charges", "method": {"name": "r²SCAN, with Bader's analysis of the density", "program": "our DFT code", "known_error": "In our tests on over 100 crystals, our DFT code's and VASP's mean charges of an element differed by 0.01 e in the median, and by about 0.3 e at most, in perchlorates, where our DFT code's match a calculation with all the electrons."}, "notes": ["A Bader charge is not an oxidation state: in a salt it's usually smaller, and in an alloy it also counts how the atoms share the space.", "Our own script averages the atoms' charges, and gives any maximum of the density on a bond between two like atoms of a non-metal or metalloid to those atoms.", "Electrons between the atoms, as in an electride, count as an atom's unless the density has a maximum there.", "The values leave out spin–orbit coupling."], "structure": {"cell": {"a": 10.145, "b": 16.155, "c": 5.66}, "sites": [["Ca", "16b", 0.0812, 0.2017, 0], ["Pd", "16b", 0.0825, 0.1248, 0.5104], ["Sn", "8a", 0, 0, 0.2397]], "relaxed_in": "r²SCAN", "starting_structure": "a guess, made by putting other elements into another crystal's structure, and relaxing or resizing it with learned potentials"}, "values": {"mean_charges_e": {"Ca": 1.39, "Pd": -1.13, "Sn": -0.52}, "mean_basin_volumes_Å3": {"Ca": 14.9, "Pd": 27.6, "Sn": 31.0}}, "ground_state": {"method": "r²SCAN", "program": "our DFT code", "energy_above_hull_meV_per_atom": 0, "magnetic_order": "none"}, "run_times": {"this_property": ["Our DFT code, r²SCAN single point with Bader charges (10 atoms, 405 k-points): 53 s on 4 vCPUs (AMD EPYC)."]}}